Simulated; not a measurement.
{"formula": "TiMoP2", "space_group": "Imm2", "property": "orbital make-up of the electronic states", "method": {"name": "r²SCAN, with Löwdin's projections of the states", "program": "our DFT code", "known_error": "In our tests on 61 crystals, our DFT code and VASP agreed within 0.05 eV on a centre and 1 point on a share nine times in ten, but another choice of orbitals often changes a share by 10 to 60% of itself, and typically moves a centre by 0.1 eV, or by 0.3 for an early metal's d and 0.7 for a metal's p."}, "notes": ["Our DFT code projects the states on free atoms' orbitals, made orthogonal by Löwdin's method, and our own script averages over energy, so counts and shares are approximate.", "A shell's centre is the mean energy of the middle 80% of its filled states, over all its element's atoms, and its marks are the means around their 10% and 90% points. Its count includes its share of the bonds, so a formally empty shell has one too.", "Energies are from the Fermi level, and states are counted down to −17 eV. A shell may have gaps between its marks, so its centre is a mean and needn't be a level. Weight in a distant band can pull a mark far out, and the centre too.", "Densities of states are of both spins, and are converged to about 5%, except beside narrow peaks and in dips. Those at the Fermi level are averaged over about 0.1 eV, so beside a steep edge they take in its tail.", "The rest of the states lies in shells that aren't named, such as most elements' outer s, or in no orbital, as between the atoms. Most metals' empty p shells aren't projected on, so their neighbours' counts and shares take in part of that weight."], "caution": "The crystal's structure or ground state is in some doubt; see the notes after the results.", "structure": {"cell": {"a": 3.2, "b": 3.302, "c": 11.151}, "sites": [["Ti", "2a", 0, 0, 0], ["Mo", "2b", 0, 0.5, 0.246], ["P", "2a", 0, 0, 0.5807], ["P", "2b", 0, 0.5, 0.8323]], "relaxed_in": "r²SCAN", "starting_structure": "a guess, made by putting other elements into another crystal's structure, and relaxing or resizing it with learned potentials"}, "values": {"filled_shells": {"Ti 3d": {"electrons_per_atom": 3.0, "centre_eV": -2.31, "lower_mark_eV": -6.9, "upper_mark_eV": -0.6}, "Mo 4d": {"electrons_per_atom": 5.4, "centre_eV": -2.97, "lower_mark_eV": -7.4, "upper_mark_eV": -0.7}, "P 3p": {"electrons_per_atom": 3.6, "centre_eV": -4.02, "lower_mark_eV": -6.2, "upper_mark_eV": -1.8}}, "states_at_the_fermi_level_per_eV_per_atom": 0.12, "mean_states_per_eV_per_atom_in_ranges_from_the_fermi_level": {"−1.5 to 0 eV": 0.63, "−0.3 to 0 eV": 0.12, "0 to 0.3 eV": 0.34, "0 to 1.5 eV": 0.49}, "shares_at_the_fermi_level_percent": {"Mo 4d": 46, "Ti 3d": 38, "P 3p": 13, "the rest": 4}, "states_at_the_fermi_level_per_eV_per_atom_of_its_element": {"Ti 3d": 0.18, "Mo 4d": 0.21, "P 3p": 0.03}}, "ground_state": {"method": "r²SCAN", "program": "our DFT code", "energy_above_hull_meV_per_atom": 31, "magnetic_order": "none"}, "notes_on_the_results": {"notes": ["Within 1.5 eV of the Fermi level the density of states, per eV and atom and averaged over about 0.1 eV, is highest (1.22) at −0.80 eV. It stays above half of that from −1.38 to −0.53 eV. Within 1.5 eV of the Fermi level it is lowest (0.082) at −0.05 eV.", "The remaining notes are on the crystal's structure and ground state.", "Learned potentials relaxed some other structures of this formula and put them higher, and DFT didn't calculate them, so one may still be lower."]}, "run_times": {"this_property": ["Our DFT code, r²SCAN single point with density of states (4 atoms, 12×12×12 k-mesh, 21×21×21 k-mesh for the density of states): 22 s on 16 vCPUs (AMD EPYC)."]}}